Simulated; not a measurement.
{"material": "amorphous Ge₃₄Te₆₆", "family": "chalcogenide glasses", "design": {"Ge": 34, "As": 0, "Sb": 0, "Si": 0, "Ga": 0, "chalcogens": {"Te": 100}}, "nominal_atomic_percent": {"Ge": 34, "Te": 66.0}, "method": "One small cell of this glass, which a learned potential quenched from the melt. r²SCAN-D3 in the DFT code relaxed the atoms without spin, in a cell whose volume the potential had set, and HSE06 was run on the result. A gap lies between a cell's highest filled and lowest empty levels at Γ. The gap without tail states leaves about four orbitals per hundred atoms out of each band. The formation energy is from the elements' crystals, with no correction. The quench is many orders of magnitude faster than any real melt's, and the glass has no hydrogen or pores, so a deposited film may be denser or lighter. This composition may crystallise or unmix when it is really melted. In tests r²SCAN-D3 lowered the potential's resting cells by 20 to 75 meV/atom, so the potential's structures are approximate.", "check_against_measurements": "None of these values has been checked against measurements.", "atoms_in_the_cell": {"Ge": 27, "Te": 53}, "shows_crystalline_order": false, "formation_energy_ev_per_atom": 0.048, "r2scan_gap_ev": 0.553, "r2scan_gap_without_tail_states_ev": 0.911, "hse06_gap_ev": 0.781, "hse06_gap_without_tail_states_ev": 1.228, "relaxation": {"converged": true, "steps": 28, "energy_change_ev": -2.762, "largest_force_left_ev_per_angstrom": 0.035}, "structure_from_the_learned_potential": {"cubic_cell_side_angstrom": 13.973, "positions_angstrom": {"Ge": [[9.956, 11.429, 12.02], [2.267, 6.359, 2.234], [8.402, 12.316, 1.703], [0.513, 0.394, 2.735], [2.167, 10.528, 1.361], [0.301, 2.972, 13.281], [4.083, 3.45, 7.806], [2.043, 6.834, 13.729], [9.041, 3.424, 10.423], [10.964, 9.313, 5.527], [11.9, 9.794, 9.206], [1.254, 9.687, 7.429], [8.313, 10.184, 8.211], [12.452, 5.812, 3.413], [6.884, 10.321, 4.792], [7.795, 2.214, 2.717], [12.403, 10.45, 0.471], [0.976, 2.701, 5.583], [2.756, 1.514, 11.385], [9.191, 8.227, 0.653], [0.425, 6.192, 6.829], [10.659, 4.655, 13.368], [7.465, 0.794, 12.763], [0.306, 4.398, 9.968], [5.403, 7.629, 2.339], [5.003, 10.561, 6.442], [3.642, 0.224, 5.686]], "Te": [[8.921, 4.592, 2.468], [7.563, 12.06, 13.012], [2.309, 1.335, 7.696], [13.902, 1.818, 10.919], [9.02, 11.474, 5.771], [12.773, 11.025, 6.843], [3.197, 8.884, 3.266], [11.382, 1.242, 8.089], [6.493, 3.895, 10.9], [7.425, 7.887, 4.008], [13.95, 5.534, 12.625], [4.318, 6.616, 12.462], [6.386, 2.739, 4.888], [9.951, 11.968, 9.465], [5.657, 8.608, 13.885], [6.371, 6.885, 8.238], [0.093, 11.628, 2.559], [2.751, 5.141, 6.061], [8.029, 5.353, 13.809], [5.922, 1.19, 10.619], [6.093, 1.77, 0.81], [12.765, 1.777, 1.082], [12.954, 4.015, 7.257], [2.873, 11.721, 5.391], [3.015, 4.435, 10.11], [7.135, 8.482, 10.417], [13.211, 0.656, 4.997], [3.718, 12.413, 0.398], [2.796, 2.662, 13.828], [10.171, 10.384, 2.223], [4.596, 5.159, 2.331], [10.771, 4.389, 4.796], [11.609, 6.904, 1.146], [6.213, 0.308, 6.201], [13.761, 13.016, 8.907], [13.531, 7.746, 4.851], [1.826, 13.037, 12.497], [10.512, 5.521, 10.779], [0.509, 4.318, 2.728], [6.065, 11.735, 2.772], [1.196, 9.271, 13.232], [11.855, 12.742, 13.155], [2.973, 1.463, 3.459], [9.616, 0.398, 2.888], [4.846, 10.16, 10.533], [10.259, 8.079, 7.863], [9.053, 2.632, 7.945], [4.161, 8.193, 7.164], [1.858, 11.291, 9.544], [9.911, 1.726, 12.26], [10.582, 8.916, 12.311], [0.339, 7.617, 9.026], [5.743, 11.968, 8.567]]}}, "structure_relaxed_by_dft": {"cubic_cell_side_angstrom": 13.973, "positions_angstrom": {"Ge": [[9.926, 11.507, 12.131], [2.265, 6.395, 2.292], [8.349, 12.368, 1.87], [0.518, 0.331, 3.074], [2.205, 10.526, 1.116], [0.484, 2.88, 13.263], [3.904, 3.521, 7.654], [2.103, 6.794, 13.789], [9.166, 3.414, 10.12], [11.288, 9.596, 5.634], [12.157, 9.578, 9.271], [1.497, 9.781, 7.478], [8.604, 9.889, 8.31], [12.239, 5.931, 3.473], [6.94, 10.581, 4.894], [7.886, 2.342, 2.736], [12.104, 10.363, 0.594], [0.726, 2.751, 5.569], [2.737, 1.855, 10.888], [8.753, 8.009, 0.587], [0.439, 6.184, 6.851], [10.57, 4.688, 13.31], [7.511, 0.99, 12.712], [13.845, 4.62, 10.062], [5.318, 7.784, 2.39], [5.075, 10.604, 6.57], [3.562, 0.336, 5.59]], "Te": [[8.833, 4.791, 2.529], [7.538, 12.29, 13.226], [2.17, 1.348, 7.585], [13.707, 1.987, 10.903], [9.006, 11.592, 6.116], [13.081, 11.153, 7.146], [2.996, 8.909, 3.203], [11.335, 0.574, 7.775], [6.501, 3.989, 10.363], [7.42, 8.142, 3.932], [0.011, 5.462, 12.925], [4.458, 6.399, 12.667], [6.52, 2.885, 4.928], [10.07, 12.0, 9.599], [5.483, 8.691, 13.881], [6.852, 7.26, 7.166], [0.281, 11.617, 2.601], [2.703, 5.21, 5.91], [8.068, 5.618, 13.366], [5.954, 1.222, 10.598], [6.199, 1.891, 0.794], [13.083, 1.878, 1.308], [12.933, 4.067, 7.229], [3.011, 11.767, 5.403], [2.951, 4.445, 10.001], [7.104, 7.353, 9.995], [12.812, 0.711, 5.164], [3.488, 12.455, 13.819], [3.004, 2.555, 13.545], [10.036, 10.483, 2.386], [4.648, 5.298, 2.568], [10.476, 4.577, 4.839], [11.432, 7.175, 1.311], [6.09, 0.538, 6.222], [13.827, 12.113, 10.417], [13.536, 7.766, 4.87], [0.795, 12.809, 13.035], [10.9, 5.307, 10.551], [0.416, 4.504, 2.763], [5.988, 11.972, 2.891], [1.183, 9.124, 13.115], [11.629, 12.899, 13.518], [3.001, 1.4, 3.242], [9.639, 0.431, 2.834], [4.966, 9.249, 10.353], [10.545, 7.947, 7.648], [9.232, 2.292, 7.754], [4.228, 8.141, 6.805], [2.361, 11.377, 9.489], [9.942, 1.752, 12.051], [10.44, 8.978, 12.503], [0.555, 7.668, 9.036], [5.894, 11.475, 8.992]]}}, "run_times": ["a learned potential's quench at 0.5 K/ps in LAMMPS, 4 melts to a run, 4 runs (400 atoms): 4,054 to 4,507 s each on 4 vCPUs (Intel Xeon).", "a learned potential's quench of 6 small cells in LAMMPS (80 atoms): 219 s on 4 vCPUs (AMD EPYC).", "r²SCAN-D3 relaxation, 6 runs (79 to 80 atoms): 255 to 1,025 s each on 16 vCPUs (AMD EPYC, Intel Xeon).", "r²SCAN-D3 single point, 6 runs (79 to 80 atoms): 9 to 16 s each on 16 vCPUs (AMD EPYC, Intel Xeon).", "HSE06 single point, 6 runs (79 to 80 atoms): 25 to 80 s each on 16 vCPUs (AMD EPYC, Intel Xeon)."]}